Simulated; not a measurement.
{"material": "P-3m1 La₂O₃(0001) on P6₃/m Sr₃GaN₃(0001)", "family": "junctions of semiconductors and insulators", "design": {"substrate": "Sr3GaN3", "film": "La2O3", "fit": 1}, "method": "One abrupt interface between two stoichiometric slabs in vacuum, at 0 K, with the film strained to the substrate. Indices are on the axes of each space group's standard setting. Each crystal was relaxed beforehand in r²SCAN+rVV10 in VASP. The learned potential PET-MAD ranked its faces and endings, and with D3 chose the arrangement, and but for magnetic metals and some other magnets set the film's thinning and inner displacements and each slab's far face, which DFT holds as they are. r²SCAN+rVV10 in our DFT code (PAW, 480 eV, dipole correction) relaxed up to 6 Å on each side of the interface, and the same atoms of each slab alone, for up to three pairs of endings. The values are those of the pair with the highest work of separation less the cost of its two cuts, which is the potential's less what the bare slabs gain in DFT. Band edges are those of the unstrained bulk crystals in HSE06, plus any spin–orbit shift from r²SCAN in VASP, lined up by the atoms' potentials in each slab's middle, and followed to the interface along any field there.", "check_against_measurements": {"summary": "The valence offsets were compared with published measurements on 103 pairs, whatever face was measured, and the conduction offsets on 40, many of them derived from measured gaps. They were 0.91 and 0.93 eV off (root mean square). Half of the valence offsets were within 0.38 eV, but 19 missed by over 1 eV, and the worst by 3.9 eV. Sorted afterwards, those with a face that is said to be made neutral by a partly filled plane, or with a warning of a field, did no better than predicting no change, and those with a gap of over 6 eV were about 1.2 eV off. The work and the dipole are unchecked. About a fifth of the library was added after this comparison: most of its magnets, ordered alloys and semimetals, every crystal of over 24 atoms, and those with Pr, Nd or a noble gas.", "properties": {"valence offset": {"bar": "missed, with a mean error in a change of 0.92 eV, against a bar of 0.35 and 1.76 for predicting no change", "least_change_taken_as_resolved": "0.95 eV"}, "conduction offset": {"bar": "missed, with a mean error in a change of 0.70 eV, against a bar of 0.35 and 1.42 for predicting no change", "least_change_taken_as_resolved": "0.95 eV"}}}, "warnings": ["Nothing tests how far the two crystals would react in time, or whether this interface could be grown. Other faces, endings or oxygen contents can give very different values."], "substrate": {"formula": "Sr3GaN3", "space_group": "P6_3/m", "lattice_lengths_A": [7.549, 7.549, 5.401], "face": "(0001)", "cells_in_the_ending": 1, "outer_planes_before_relaxing": "Sr₃GaN₃, Sr₃GaN₃ at 2.7 Å", "on_the_relaxed_bare_face": "each element's outermost atom lies at a depth of 0.0 Å for Ga, 0.1 Å for Sr and 0.2 Å for N", "hse06_gap_eV": 1.42, "r2scan_rvv10_gap_without_spin_orbit_coupling_eV": 0.83, "spin_orbit_coupling_included": true, "bare_ionisation_energy_eV": 4.11, "bare_electron_affinity_eV": 2.69}, "film": {"formula": "La2O3", "space_group": "P-3m1", "lattice_lengths_A": [3.924, 3.924, 6.077], "face": "(0001)", "cells_in_the_ending": 1, "outer_planes_before_relaxing": "O, La at 0.7 Å, O at 2.1 Å", "on_the_relaxed_bare_face": "each element's outermost atom lies at a depth of 0.0 Å for O and 0.7 Å for La", "note": "The lattice lengths are the unstrained crystal's, and the bare levels the strained film's.", "hse06_gap_eV": 5.27, "r2scan_rvv10_gap_without_spin_orbit_coupling_eV": 4.18, "spin_orbit_coupling_included": true, "bare_ionisation_energy_eV": 6.83, "bare_electron_affinity_eV": 1.55}, "fit": "4 cells of La₂O₃(0001) on 1 of Sr₃GaN₃(0001), with [1-210] along [11-20], in 49.3 Å² and 123 atoms; the film is strained by −3.8% and −3.8% in the plane and +4.8% along its normal", "values": {"valence_offset_eV": -1.79, "conduction_offset_eV": 2.06, "work_of_separation_J_per_m2": 1.0, "shortest_distance_across_A": 2.23, "interface_dipole_eV": 0.93, "alignment": "straddling (type I), with the lower conduction edge in Sr₃GaN₃ and the higher valence edge in Sr₃GaN₃"}, "standard_errors": {}, "definitions": {"valence_offset_eV": "The film's valence edge less the substrate's.", "conduction_offset_eV": "The film's conduction edge less the substrate's.", "work_of_separation_J_per_m2": "The energy to part the interface into two relaxed slabs, with the film still strained.", "shortest_distance_across_A": "The shortest distance between an atom of the substrate and one of the film.", "interface_dipole_eV": "How far joining raises the film's levels against the substrate's, from where a common vacuum level puts them."}, "search": ["the learned potential PET-MAD, with D3's dispersion, relaxed 32 placings, and has a work of separation of 1.16 J/m² for this one", "Sr₃GaN₃ ends, before relaxing and in one cell of its face, in Sr₃GaN₃, Sr₃GaN₃ at 2.7 Å", "La₂O₃ ends, before relaxing and in one cell of its face, in O, La at 0.7 Å, O at 2.1 Å"], "other_endings": [], "bonding": "shortest distance across 2.23 Å (O–Ga, the film's atom first); contacts within 1.17 times their covalent radii and 0.7 Å of both atoms' shortest: O–Sr 6.1 per nm² at 2.45 Å, La–N 6.1 per nm² at 2.85–2.90 Å", "structure": {"cell_A": [[7.549, 0.0, 0.0], [-3.774, 6.537, 0.0], [0.0, 0.0, 56.0]], "symbols": "Sr Sr Sr Ga N N N Sr Sr Sr Ga N N N Sr Sr Sr Ga N N N Sr Sr Sr Ga N N N Sr Sr Sr Ga N N N Sr Sr Sr Ga N N N Sr Sr Sr Ga N N N Sr Sr Sr Ga N N N Sr Sr Sr Ga N N N O La O La O O La O La O O La O La O O La O La O O La O La O O La O La O O La O La O O La O La O O La O La O O La O La O O La O La O O La O La O", "substrate_atoms": 63, "positions_from_the_learned_potential_A": [[-2.22, 4.7, 7.47], [1.41, 6.11, 7.46], [0.81, 2.26, 7.46], [3.77, 2.18, 7.31], [2.89, 3.89, 7.48], [5.69, 2.08, 7.48], [2.72, 0.56, 7.48], [5.91, 1.87, 10.11], [2.44, 0.48, 10.11], [2.97, 4.19, 10.11], [-0.0, 4.36, 10.08], [0.78, 2.62, 10.09], [-1.9, 4.55, 10.09], [1.12, 5.91, 10.09], [-2.15, 4.68, 12.81], [1.35, 6.06, 12.81], [0.8, 2.34, 12.81], [3.77, 2.18, 12.81], [2.97, 3.91, 12.81], [5.68, 2.01, 12.81], [2.68, 0.62, 12.81], [5.92, 1.86, 15.51], [2.42, 0.48, 15.51], [2.98, 4.2, 15.51], [-0.0, 4.36, 15.51], [0.8, 2.62, 15.51], [-1.9, 4.53, 15.51], [1.1, 5.92, 15.51], [-2.15, 4.68, 18.21], [1.35, 6.06, 18.21], [0.8, 2.34, 18.21], [3.77, 2.18, 18.21], [2.97, 3.91, 18.21], [5.68, 2.01, 18.21], [2.68, 0.62, 18.21], [5.92, 1.86, 20.91], [2.42, 0.48, 20.91], [2.98, 4.2, 20.91], [-0.0, 4.36, 20.91], [0.8, 2.62, 20.91], [-1.9, 4.53, 20.91], [1.1, 5.92, 20.91], [-2.15, 4.68, 23.61], [1.35, 6.06, 23.61], [0.8, 2.34, 23.61], [3.77, 2.18, 23.61], [2.97, 3.91, 23.61], [5.68, 2.01, 23.61], [2.68, 0.62, 23.61], [5.91, 1.85, 26.31], [2.42, 0.49, 26.31], [2.99, 4.2, 26.31], [-0.0, 4.36, 26.26], [0.79, 2.63, 26.29], [-1.89, 4.53, 26.29], [1.1, 5.91, 26.29], [-2.12, 4.71, 28.91], [1.36, 6.02, 28.91], [0.77, 2.35, 28.91], [3.77, 2.18, 29.3], [3.03, 3.96, 29.11], [5.69, 1.93, 29.14], [2.61, 0.64, 29.11], [1.89, 1.1, 48.69], [-1.89, 5.46, 47.96], [-0.0, 0.02, 46.37], [1.89, 1.1, 44.8], [-1.89, 5.46, 44.07], [1.89, 1.1, 42.3], [-1.89, 5.46, 41.58], [0.0, 0.01, 40.01], [1.89, 1.1, 38.44], [-1.89, 5.46, 37.71], [1.91, 1.1, 35.95], [-1.91, 5.46, 35.23], [0.02, 0.02, 33.47], [2.01, 0.81, 31.88], [-1.94, 5.07, 31.31], [3.78, 4.37, 48.69], [3.78, 2.19, 47.96], [1.88, 3.29, 46.37], [3.78, 4.37, 44.8], [3.78, 2.19, 44.07], [3.78, 4.37, 42.3], [3.78, 2.19, 41.58], [1.89, 3.28, 40.01], [3.78, 4.37, 38.44], [3.78, 2.19, 37.71], [3.76, 4.35, 35.95], [3.78, 2.19, 35.13], [1.92, 3.47, 33.7], [3.47, 4.41, 31.87], [3.77, 2.19, 31.55], [5.66, 1.1, 48.69], [1.89, 5.46, 47.96], [3.77, 0.02, 46.37], [5.66, 1.1, 44.8], [1.89, 5.46, 44.07], [5.66, 1.1, 42.3], [1.89, 5.46, 41.58], [3.78, 0.01, 40.01], [5.66, 1.1, 38.44], [1.89, 5.46, 37.71], [5.65, 1.12, 35.94], [1.9, 5.47, 35.23], [-0.18, 6.48, 33.71], [5.85, 1.37, 31.84], [1.59, 5.7, 31.31], [0.0, 4.37, 48.69], [0.0, 2.19, 47.96], [-1.89, 3.29, 46.37], [0.0, 4.37, 44.8], [0.0, 2.19, 44.07], [0.0, 4.37, 42.3], [0.0, 2.19, 41.58], [-1.89, 3.28, 40.01], [0.0, 4.37, 38.44], [0.0, 2.19, 37.71], [0.0, 4.37, 35.94], [0.01, 2.17, 35.23], [-1.74, 3.17, 33.7], [0.0, 4.37, 32.4], [0.37, 2.34, 31.31]], "relaxed_positions_A": [[-2.22, 4.7, 7.47], [1.41, 6.11, 7.46], [0.81, 2.26, 7.46], [3.77, 2.18, 7.31], [2.89, 3.89, 7.48], [5.69, 2.08, 7.48], [2.72, 0.56, 7.48], [5.91, 1.87, 10.11], [2.44, 0.48, 10.11], [2.97, 4.19, 10.11], [-0.0, 4.36, 10.08], [0.78, 2.62, 10.09], [-1.9, 4.55, 10.09], [1.12, 5.91, 10.09], [-2.15, 4.68, 12.81], [1.35, 6.06, 12.81], [0.8, 2.34, 12.81], [3.77, 2.18, 12.81], [2.97, 3.91, 12.81], [5.68, 2.01, 12.81], [2.68, 0.62, 12.81], [5.92, 1.86, 15.51], [2.42, 0.48, 15.51], [2.98, 4.2, 15.51], [0.0, 4.36, 15.51], [0.8, 2.62, 15.51], [-1.9, 4.53, 15.51], [1.1, 5.92, 15.51], [-2.15, 4.68, 18.21], [1.35, 6.06, 18.21], [0.8, 2.34, 18.21], [3.77, 2.18, 18.21], [2.97, 3.91, 18.21], [5.68, 2.01, 18.21], [2.68, 0.62, 18.21], [5.92, 1.86, 20.91], [2.42, 0.48, 20.91], [2.98, 4.2, 20.91], [0.0, 4.36, 20.91], [0.8, 2.62, 20.91], [-1.9, 4.53, 20.91], [1.1, 5.92, 20.91], [-2.15, 4.68, 23.61], [1.35, 6.06, 23.61], [0.8, 2.34, 23.61], [3.77, 2.18, 23.61], [2.97, 3.91, 23.61], [5.68, 2.01, 23.61], [2.68, 0.62, 23.61], [5.9, 1.87, 26.32], [2.44, 0.49, 26.32], [2.98, 4.18, 26.32], [0.0, 4.36, 26.26], [0.79, 2.63, 26.27], [-1.89, 4.53, 26.28], [1.1, 5.91, 26.28], [-2.12, 4.71, 28.91], [1.36, 6.02, 28.91], [0.77, 2.35, 28.91], [3.77, 2.18, 29.28], [3.03, 3.96, 29.08], [5.69, 1.94, 29.09], [2.61, 0.65, 29.08], [1.89, 1.1, 48.72], [-1.89, 5.45, 47.99], [-0.0, 0.02, 46.4], [1.89, 1.1, 44.84], [-1.89, 5.46, 44.1], [1.89, 1.1, 42.33], [-1.89, 5.46, 41.61], [0.0, 0.01, 40.04], [1.89, 1.1, 38.47], [-1.89, 5.46, 37.75], [1.9, 1.1, 35.96], [-1.91, 5.46, 35.25], [0.01, 0.01, 33.5], [2.01, 0.82, 31.9], [-1.94, 5.09, 31.32], [3.78, 4.37, 48.72], [3.78, 2.19, 47.99], [1.88, 3.28, 46.4], [3.77, 4.36, 44.84], [3.77, 2.19, 44.1], [3.78, 4.37, 42.33], [3.78, 2.19, 41.61], [1.89, 3.28, 40.04], [3.77, 4.37, 38.47], [3.78, 2.19, 37.75], [3.77, 4.35, 35.96], [3.78, 2.19, 35.15], [1.93, 3.43, 33.71], [3.48, 4.4, 31.9], [3.77, 2.19, 31.51], [5.66, 1.1, 48.72], [1.89, 5.45, 47.99], [3.77, 0.02, 46.4], [5.66, 1.1, 44.84], [1.89, 5.46, 44.1], [5.66, 1.1, 42.33], [1.89, 5.46, 41.61], [3.78, 0.01, 40.04], [5.66, 1.1, 38.47], [1.89, 5.46, 37.75], [5.66, 1.11, 35.96], [1.9, 5.47, 35.25], [-0.16, 6.5, 33.71], [5.84, 1.35, 31.88], [1.6, 5.69, 31.33], [0.0, 4.37, 48.72], [0.0, 2.19, 47.99], [-1.89, 3.28, 46.4], [0.0, 4.36, 44.84], [0.0, 2.19, 44.1], [0.0, 4.37, 42.33], [0.0, 2.19, 41.61], [-1.89, 3.28, 40.04], [0.0, 4.37, 38.47], [0.0, 2.19, 37.75], [0.0, 4.37, 35.94], [0.01, 2.17, 35.25], [-1.77, 3.17, 33.71], [0.0, 4.37, 32.41], [0.35, 2.33, 31.32]], "largest_force_eV_per_A": 0.027}, "notes_on_the_results": {"warnings": ["In the slab of La₂O₃, the elements' potentials have shifted from the bulk's by amounts that differ by 0.38 eV, and their mean places its edges."]}, "run_times": ["structure search with the learned potential PET-MAD and D3 (123 atoms): 162 s on 16 vCPUs (AMD EPYC).", "r²SCAN+rVV10 potentials and edges of a bulk crystal in our DFT code, 2 runs (5 to 14 atoms): 6 to 10 s each on 16 vCPUs (AMD EPYC).", "HSE06 band edges of a bulk crystal in our DFT code, 2 runs (5 to 14 atoms): 7 to 19 s each on 16 vCPUs (AMD EPYC).", "r²SCAN+rVV10 relaxation of a slab in our DFT code, 3 runs (60 to 123 atoms): 85 to 1,709 s each on 16 vCPUs (AMD EPYC, Intel Xeon).", "r²SCAN+rVV10 single point of a slab in our DFT code, 3 runs (60 to 123 atoms): 26 to 239 s each on 16 vCPUs (AMD EPYC)."]}